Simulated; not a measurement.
{"material": "amorphous Si₇₅Sr₂₅ oxide", "family": "silicate, aluminate and oxynitride glasses", "design": {"Al": 0, "Mg": 0, "Sr": 25, "La": 0, "Y": 0, "Sc": 0, "Ta": 0, "Ti": 0, "nitrogen": 0}, "nominal_atomic_percent": {"Si": 27.27, "Sr": 9.09, "O": 63.64}, "method": "One small cell of this glass, which a learned potential quenched from the melt. r²SCAN in the DFT code relaxed the atoms without spin, in a cell whose volume the potential had set, and HSE06 was run on the result. A gap lies between a cell's highest filled and lowest empty levels at Γ, so tail and defect states count. The formation energy is from the elements' crystals and O₂ and N₂ molecules, with no correction. The quench is many orders of magnitude faster than any real melt's, and the glass has no hydrogen or pores, so a deposited film may be denser or lighter. This composition may crystallise or unmix when it is really melted.", "check_against_measurements": "None of these values has been checked against measurements.", "atoms_in_the_cell": {"O": 52, "Si": 22, "Sr": 8}, "shows_crystalline_order": false, "formation_energy_ev_per_atom": -3.028, "r2scan_gap_ev": 4.171, "hse06_gap_ev": 5.236, "relaxation": {"converged": true, "steps": 8, "energy_change_ev": -0.176, "largest_force_left_ev_per_angstrom": 0.039}, "structure_from_the_learned_potential": {"cubic_cell_side_angstrom": 10.755, "positions_angstrom": {"O": [[8.898, 2.68, 8.45], [2.993, 2.41, 10.059], [3.171, 5.799, 0.877], [8.03, 5.448, 1.872], [4.639, 4.199, 9.455], [9.563, 4.149, 6.414], [8.67, 7.643, 8.574], [3.572, 10.41, 2.041], [5.646, 9.577, 3.373], [1.781, 9.211, 0.469], [1.704, 7.849, 5.408], [6.622, 8.65, 5.652], [0.382, 2.574, 9.89], [3.581, 7.661, 7.278], [9.755, 1.345, 6.304], [6.382, 1.851, 3.803], [5.408, 2.358, 0.572], [10.362, 8.253, 3.737], [6.061, 10.04, 0.814], [8.952, 3.421, 0.343], [9.172, 10.647, 3.146], [4.442, 8.002, 1.575], [10.074, 8.826, 1.243], [5.448, 5.542, 1.906], [1.45, 3.864, 1.132], [7.556, 2.756, 5.966], [1.924, 5.207, 3.283], [4.22, 7.972, 4.651], [3.449, 5.706, 5.463], [3.114, 3.231, 4.725], [10.118, 6.729, 5.768], [1.128, 4.731, 5.779], [6.037, 5.642, 7.825], [5.259, 1.932, 8.643], [0.659, 10.729, 7.953], [4.611, 10.102, 8.426], [5.186, 0.986, 6.305], [6.625, 7.085, 3.557], [10.343, 9.483, 5.998], [10.724, 5.805, 8.085], [1.397, 0.678, 5.358], [6.741, 4.511, 4.074], [9.491, 5.892, 10.445], [0.986, 10.194, 2.752], [7.097, 10.724, 7.81], [9.1, 0.933, 10.486], [0.292, 7.808, 9.725], [5.207, 6.664, 10.197], [0.892, 6.664, 1.343], [7.091, 4.894, 10.176], [1.593, 1.225, 1.132], [8.829, 2.85, 3.578]], "Si": [[2.028, 10.45, 1.535], [4.635, 2.637, 9.999], [0.57, 8.038, 0.566], [10.599, 5.371, 6.516], [5.542, 0.506, 7.823], [5.805, 8.239, 4.361], [10.205, 9.514, 2.742], [0.312, 0.215, 6.418], [9.517, 2.37, 9.958], [2.403, 4.655, 4.754], [0.092, 8.086, 5.259], [9.869, 6.756, 9.118], [7.408, 2.996, 4.251], [1.642, 2.561, 0.14], [8.38, 4.943, 0.36], [6.745, 5.626, 2.872], [8.971, 2.723, 6.83], [4.589, 6.529, 0.955], [5.006, 9.513, 1.826], [3.234, 7.317, 5.774], [1.848, 5.37, 1.668], [5.781, 5.335, 9.36]], "Sr": [[6.112, 8.128, 7.948], [0.184, 1.907, 3.573], [5.108, 3.722, 6.556], [9.17, 9.996, 8.862], [3.866, 0.941, 4.4], [7.513, 0.072, 5.252], [2.465, 9.264, 8.633], [7.32, 1.223, 1.469]]}}, "structure_relaxed_by_dft": {"cubic_cell_side_angstrom": 10.755, "positions_angstrom": {"O": [[8.953, 2.645, 8.444], [3.064, 2.362, 10.104], [3.199, 5.791, 0.859], [8.036, 5.409, 1.878], [4.656, 4.186, 9.451], [9.583, 4.128, 6.374], [8.674, 7.646, 8.575], [3.565, 10.42, 2.013], [5.669, 9.581, 3.305], [1.786, 9.172, 0.472], [1.69, 7.863, 5.394], [6.534, 8.681, 5.616], [0.427, 2.576, 9.886], [3.626, 7.778, 7.189], [9.733, 1.341, 6.259], [6.274, 1.864, 3.886], [5.442, 2.466, 0.678], [10.346, 8.204, 3.723], [6.01, 10.129, 0.747], [8.983, 3.428, 0.329], [9.175, 10.607, 3.118], [4.464, 8.02, 1.529], [10.087, 8.783, 1.236], [5.462, 5.545, 1.903], [1.503, 3.843, 1.129], [7.543, 2.751, 5.991], [1.986, 5.194, 3.28], [4.192, 7.962, 4.544], [3.451, 5.747, 5.479], [3.117, 3.258, 4.816], [10.097, 6.758, 5.805], [1.129, 4.803, 5.764], [6.028, 5.649, 7.82], [5.373, 1.909, 8.771], [0.629, 10.75, 7.941], [4.618, 10.114, 8.509], [5.122, 1.023, 6.401], [6.643, 7.091, 3.544], [10.35, 9.491, 5.968], [10.682, 5.771, 8.092], [1.363, 0.697, 5.322], [6.738, 4.511, 4.061], [9.485, 5.908, 10.459], [0.98, 10.161, 2.741], [7.085, 10.701, 7.796], [9.14, 0.948, 10.517], [0.302, 7.779, 9.721], [5.23, 6.656, 10.19], [0.906, 6.623, 1.344], [7.102, 4.88, 10.16], [1.577, 1.189, 1.103], [8.73, 2.766, 3.547]], "Si": [[2.023, 10.421, 1.531], [4.704, 2.654, 10.077], [0.577, 7.995, 0.555], [10.581, 5.383, 6.514], [5.543, 0.506, 7.892], [5.779, 8.254, 4.303], [10.202, 9.469, 2.732], [0.3, 0.225, 6.402], [9.559, 2.368, 9.962], [2.432, 4.684, 4.784], [0.084, 8.089, 5.252], [9.852, 6.749, 9.117], [7.346, 2.988, 4.277], [1.687, 2.539, 0.132], [8.378, 4.934, 0.358], [6.753, 5.629, 2.871], [8.976, 2.713, 6.825], [4.622, 6.532, 0.945], [5.01, 9.543, 1.775], [3.239, 7.365, 5.722], [1.892, 5.347, 1.671], [5.789, 5.337, 9.346]], "Sr": [[6.09, 8.139, 7.91], [0.065, 1.827, 3.531], [5.058, 3.659, 6.694], [9.128, 10.015, 8.877], [3.869, 0.995, 4.444], [7.469, 0.072, 5.286], [2.48, 9.3, 8.605], [7.319, 1.253, 1.497]]}}, "run_times": ["a learned potential's quench at 7 K/ps in LAMMPS, 4 melts to a run, 4 runs (399 to 401 atoms): 3,678 to 4,026 s each on 4 vCPUs (AMD EPYC).", "a learned potential's quench of 6 small cells in LAMMPS (80 atoms): 277 s on 4 vCPUs (AMD EPYC).", "r²SCAN relaxation, 6 runs (80 to 82 atoms): 20 to 71 s each on 16 vCPUs (AMD EPYC, Intel Xeon).", "r²SCAN single point, 6 runs (80 to 82 atoms): 4 to 12 s each on 16 vCPUs (AMD EPYC).", "HSE06 single point, 6 runs (80 to 82 atoms): 11 to 41 s each on 16 vCPUs (AMD EPYC, Intel Xeon)."]}